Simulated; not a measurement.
{"property": "energy of slip along a plane", "host": "Si", "host_structure": "diamond-cubic", "slip": "slip by 1/2[1 -1 0] on (1 1 1), in the shuffle set", "series": ["The slip by 1/2[1 -1 0] on (1 1 1), in the shuffle set in diamond-cubic crystals", "Slip in diamond-cubic Si"], "definition": "It's the generalised stacking-fault energy: the excess over the perfect crystal, for each unit of area, as the crystal above a plane slips on that below. Its highest value is the unstable fault energy, and isn't a dislocation's Peierls barrier. On the straight path the atoms and the cell relax only along the normal. Its second half mirrors its first. On the free path they also relax sideways, at right angles to the vector. No atom relaxes along the vector, and the plane keeps its smallest cell, so a lower route may exist.", "method": "r²SCAN, with plane waves and PAW, in a leaning periodic cell of 14 atoms with no vacuum, and one slip plane in its 22 Å. The learned potential PET-MAD mapped 143 shifts, up to 1.4 Å to either side of the straight path. Its lowest route gave the free path's starts. The plane waves faded out smoothly about a cutoff of 300 eV, with Gaussian smearing of 0.05 eV, and energies are taken to zero width. It was relaxed on 7×7×1 k-points, and its energy is on 12×12×1. The DFT code's search for lower electronic states ran on each final structure, and included magnetic ones. HSE06, PBEsol and LDA repeated the highest points as single points on r²SCAN's structures, at 300, 300 and 300 eV. The structures were scaled by 0.998 for PBEsol and 0.992 for LDA, which brings the pure host to that functional's own volume. HSE06 took the coarser mesh, and its energies add r²SCAN's change from that to the finer one. There is no spin–orbit coupling, and no vibration or temperature. Neighbours are listed out to 2.88 Å, or to 1.22 times the nearest one's distance if that is more.", "known_errors": "The energy of slip hasn't been checked against measurements. Cells half as long again moved six curves' tops by 0.3% on average. A search on a wider grid, with about four times the points, found no lower unbroken path for any of 20 curves drawn at random.", "doubts": ["Some of these results are doubtful; see the notes after them."], "geometry_r2SCAN": {"vector_in_the_printed_cells_ang": [1.925, -3.334, 0.0], "its_length_ang": 3.85, "gap_between_the_atomic_planes_ang": 2.358}, "straight_path": {"highest_energy_mJ_per_m2": {"r2SCAN": 1842, "HSE06": 1927, "PBEsol": 1479, "LDA": 1512}, "agreement": "The methods agree on the sign. They span 448, or 27% of their mean size.", "its_share_of_the_vector": 0.5, "steepest_slope_r2SCAN_GPa": 16.52, "curve_r2SCAN": {"share_of_the_vector": [0.071, 0.143, 0.214, 0.286, 0.357, 0.429, 0.5], "energy_mJ_per_m2": [54.7, 220, 496, 878, 1325, 1699, 1842], "restoring_stress_GPa": [3.98, 8.04, 12.05, 15.56, 15.87, 10.17, 0.0], "expansion_along_the_normal_ang": [0.0, 0.0, -0.02, -0.04, -0.05, -0.05, -0.05], "gap_on_the_mesh_eV": [0.88, 0.67, 0.42, 0.13, 0.0, 0.0, 0.0], "shortest_distance_across_the_plane_ang": ["Si–Si 2.36", "Si–Si 2.38", "Si–Si 2.42", "Si–Si 2.48", "Si–Si 2.57", "Si–Si 2.71", "Si–Si 2.89"]}, "at_the_highest_point_r2SCAN": {"on_the_coarser_mesh_mJ_per_m2": 1866, "nearest_inequivalent_atoms": [{"element": "Si", "height_ang": -5.08, "neighbours_ang": "4 Si at 2.357", "bader_charge_e": 0.0}, {"element": "Si", "height_ang": -4.29, "neighbours_ang": "3 Si at 2.357, 1 Si at 2.368", "bader_charge_e": -0.01}, {"element": "Si", "height_ang": -1.93, "neighbours_ang": "1 Si at 2.368, 3 Si at 2.379", "bader_charge_e": 0.08}, {"element": "Si", "height_ang": -1.08, "neighbours_ang": "3 Si at 2.379, 2 Si at 2.889", "bader_charge_e": -0.07}], "cell_ang": [[3.85, 0.0, 0.0], [1.925, 3.334, 0.0], [-0.962, -0.556, 21.953]], "atoms_ang": ["Si 0.000 0.000 1.209", "Si 1.925 1.111 1.996", "Si 1.925 1.111 4.355", "Si 3.850 2.223 5.139", "Si 3.850 2.223 7.507", "Si 0.000 0.000 8.356", "Si 2.887 1.667 10.511", "Si 4.812 2.778 11.360", "Si 4.812 2.778 13.728", "Si 0.962 0.556 14.513", "Si 0.962 0.556 16.871", "Si 2.887 1.667 17.659", "Si 2.887 1.667 20.017", "Si 4.812 2.778 20.804"]}}, "free_path": {"highest_energy_mJ_per_m2": {"r2SCAN": 1771, "HSE06": 1855, "PBEsol": 1405, "LDA": 1436}, "agreement": "The methods agree on the sign. They span 450, or 28% of their mean size.", "its_share_of_the_vector": 0.5, "curve_r2SCAN": {"share_of_the_vector": [0.071, 0.143, 0.214, 0.286, 0.357, 0.429, 0.5, 0.571, 0.643, 0.714, 0.786, 0.857, 0.929], "energy_mJ_per_m2": [54.7, 219, 494, 870, 1299, 1644, 1771, 1644, 1299, 870, 494, 219, 54.7], "restoring_stress_GPa": [3.98, 8.0, 11.93, 15.24, 14.75, 9.16, 0.0, -9.16, -14.75, -15.24, -11.93, -8.0, -3.98], "expansion_along_the_normal_ang": [0.01, -0.01, -0.03, -0.04, -0.06, -0.07, -0.07, -0.07, -0.06, -0.04, -0.03, -0.01, 0.01], "move_to_the_side_ang": [-0.01, -0.03, -0.08, -0.14, -0.28, -0.39, -0.46, -0.39, -0.28, -0.14, -0.08, -0.03, -0.01], "gap_on_the_mesh_eV": [0.87, 0.66, 0.4, 0.09, 0.0, 0.0, 0.0, 0.0, 0.0, 0.09, 0.4, 0.66, 0.87], "shortest_distance_across_the_plane_ang": ["Si–Si 2.36", "Si–Si 2.38", "Si–Si 2.42", "Si–Si 2.48", "Si–Si 2.56", "Si–Si 2.69", "Si–Si 2.88", "Si–Si 2.69", "Si–Si 2.56", "Si–Si 2.48", "Si–Si 2.42", "Si–Si 2.38", "Si–Si 2.36"]}, "at_the_highest_point_r2SCAN": {"on_the_coarser_mesh_mJ_per_m2": 1793, "nearest_inequivalent_atoms": [{"element": "Si", "height_ang": -5.07, "neighbours_ang": "4 Si at 2.357", "bader_charge_e": 0.0}, {"element": "Si", "height_ang": -4.28, "neighbours_ang": "3 Si at 2.357, 1 Si at 2.365", "bader_charge_e": -0.01}, {"element": "Si", "height_ang": -1.92, "neighbours_ang": "1 Si at 2.351, 1 Si at 2.365, 2 Si at 2.397", "bader_charge_e": 0.07}, {"element": "Si", "height_ang": -1.07, "neighbours_ang": "1 Si at 2.351, 2 Si at 2.397", "bader_charge_e": -0.06}], "cell_ang": [[3.85, 0.0, 0.0], [1.925, 3.334, 0.0], [-1.363, -0.787, 21.932]], "atoms_ang": ["Si 0.093 0.053 1.218", "Si 2.016 1.164 2.005", "Si 2.029 1.172 4.364", "Si 3.952 2.282 5.150", "Si 3.842 2.218 7.511", "Si -0.037 -0.021 8.367", "Si 2.711 1.565 10.498", "Si 4.607 2.660 11.353", "Si 4.497 2.596 13.715", "Si 0.645 0.372 14.500", "Si 0.658 0.380 16.859", "Si 2.582 1.490 17.647", "Si 2.580 1.490 20.004", "Si 4.505 2.601 20.792"]}}, "perfect_crystal_r2SCAN": {"space_group": "Fd-3m (227)", "unstrained_cell_to_which_the_indices_refer": {"a_ang": 5.444, "b_ang": 5.444, "c_ang": 5.444, "alpha": 90.0, "beta": 90.0, "gamma": 90.0}, "bulk_modulus_at_fixed_shape_and_sites_GPa": 97, "unstrained_gap_eV": 0.77, "atoms": [{"element": "Si", "neighbours_ang": "4 Si at 2.358", "bader_charge_e": 0.0}]}, "notes_on_the_results": {"doubts": ["In HSE06 the DFT code warned of small_band_overlap. That is a numerical caution on a cell with little or no gap, and not a finding."]}, "run_times": ["r²SCAN relaxation of the perfect crystal, in the DFT code (2 atoms): 6 s on 8 vCPUs (AMD EPYC).", "a search of paths of slip on the learned potential PET-MAD (8 atoms): 26 s on 16 vCPUs (AMD EPYC).", "r²SCAN single points of the perfect crystal, in the DFT code (14 atoms): 19 s on 8 vCPUs (AMD EPYC).", "r²SCAN relaxations and single points along a slip, in the DFT code, 3 runs (14 atoms): 13 to 183 s each on 16 vCPUs (AMD EPYC).", "HSE06 single points on r²SCAN's structures, in the DFT code (14 atoms): 20 s on one H200.", "PBEsol search for the perfect crystal's volume, in the DFT code (2 atoms): 4 s on 8 vCPUs (AMD EPYC).", "PBEsol single points on r²SCAN's structures, in the DFT code (14 atoms): 13 s on 16 vCPUs (AMD EPYC).", "LDA search for the perfect crystal's volume, in the DFT code (2 atoms): 4 s on 8 vCPUs (AMD EPYC).", "LDA single points on r²SCAN's structures, in the DFT code (14 atoms): 12 s on 16 vCPUs (AMD EPYC)."]}